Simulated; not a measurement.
{"subject": "Diffusion of H along the coincidence interface of Rh(111) with Ti-terminated TiN(111)", "series": ["Solutes and the host's own atoms diffusing along the coincidence interface of Rh(111) with Ti-terminated TiN(111), in which the moving element changes", "Diffusion of H along interfaces of Rh (fcc), in which the liner or cap changes"], "method": "Plane-wave PAW r²SCAN, at a cutoff of 510 eV, with no spin–orbit coupling, zero-point energy, tunnelling or entropy. The periodic cell has 187 sites and one defect, 10.7 Å from its images. Its size is fixed, as are the atoms at its second interface, 13.2 Å away through the Rh and 9.4 Å on the other side. The perfect crystal's cell has 108 sites, and meshes that are about as dense. A learned potential proposed the defect's forms and the hops between them, some of several atoms at once, from 4.5 Å into the Rh, where heights are negative, to 1.0 Å beyond the interface. The guest wasn't tried on the sites of the TiN or inside that, where it may lie lower. An optimiser of ours then relaxed on r²SCAN's forces the forms that might be lowest, and the forms and saddles of the lowest routes, aiming at 0.03 eV/Å, on 4 k-points and with a Gaussian smearing of 0.25 eV. Those runs had no spin. Hops in which atoms pass from site to site in a ring round the cell were left out. Each relaxed hop was traced from end to end, in steps that move no atom by more than about 0.7 Å, so a short one may have no points but its ends and its top. No frequencies were calculated. Each energy is a single point on 25 k-points, with a search for lower electronic states, extrapolated from a smearing of 0.15 eV. There the program solves a few k-points and interpolates to the rest, and the search's trials take a coarser mesh. The other methods are such single points on r²SCAN's deciding structures, on 25 k-points, scaled to their own volume of Rh: PBEsol (480 eV, lengths × 0.9943) and RPBE (480 eV, lengths × 1.0142). Lengths, charges and moments are r²SCAN's. A route is a chain of hops that carries H on without end, at least partly along the named direction, and its migration barrier is its highest point over that defect's lowest form. Each activation energy counts from the lowest state in its own cell, so where the interface binds the mover it can have a higher one than the crystal and still carry more. An activation energy adds the cost of forming that defect from the lowest state of H in the same cell, with the host's atoms taken from or given to the perfect crystal. H was made to travel only as an interstitial.", "known_errors": "In random cases without a gap, a second search, twice as hard and on another potential, changed the easiest direction's value by 0.03 eV on average (2% of the mean value), and by over 0.1 eV in 4 of 32, and the other direction's by 0.02 eV on average (1% of the mean value), and by over 0.1 eV in 3 of 32. In tests, mostly of metals' grain boundaries, a new search in a cell of about twice the area changed the easiest direction's value by 0.15 eV on average (8% of the mean value), and by over 0.1 eV in 7 of 12, and the other direction's by 0.13 eV on average (6% of the mean value), and by over 0.1 eV in 3 of 11. One ordered boundary or interface at 0 K isn't a real one, which is more disordered and has many routes.", "lab_check": "This sort missed its lab check, of activation energies along wires' interfaces. Differences between liners or caps were off by 0.39 eV, or 128% of their measured size. Real liners and caps are often amorphous, and ours are crystals.", "clean_interface": {"method": "r²SCAN", "surface_cells_of_wire_and_partner": [16, 13], "angle_between_their_shortest_lattice_vectors_deg": 13.9, "wire_strain_percent": 0, "partner_principal_strains_percent": [-0.4, -0.4], "wire_thickness_A": 13.2, "partner_thickness_A": 9.4, "wire_atoms_in_a_full_layer": 16, "wire_atoms_added_at_the_interface": 0, "wires_outer_layers": [{"atoms": 16, "spacing_from_the_partners_first_layer_A": 2.15}], "pairs_across_the_interface": {"Rh-N": {"shortest_A": 3.32}, "Rh-Ti": {"shortest_A": 2.34, "within_3.62_A": {"pairs_per_nm2": 54.0, "mean_A": 2.91}}}, "work_of_separation_J_m2": 5.56, "work_of_parting_one_layer_within_the_wire_J_m2": 3.4, "found_by": "learned potentials' searches over translations and the number of the wire's atoms, with the lowest forms relaxed in r²SCAN. The orientation and termination were chosen, and the interface was kept sharp."}, "in_the_perfect_crystal": [{"defect": "H on a site", "searched": {"PET-MAD": {"starts": 5, "forms": 1}, "r²SCAN": {"forms": 1}}, "forms": [{"form": "A", "H": {"neighbours_A": {"Rh": [1.81, 1.81, 1.81]}, "next_atom_beyond_those_A": 2.94, "Voronoi_volume_A3": 12.0, "from_the_nearest_Rh_site_A": 1.25, "Bader_charge_e": -0.11}, "over_the_lowest_form_eV": {"r²SCAN": 0.0}}], "lowest_form_over_the_lowest_state_of_H_here_eV": {"r²SCAN": 1.33, "PBEsol": 1.6, "RPBE": 1.29}}, {"defect": "H as an interstitial", "searched": {"PET-MAD": {"starts": 23, "forms": 2, "paths": 8}, "r²SCAN": {"forms": 2, "paths": 1}}, "forms": [{"form": "A", "H": {"neighbours_A": {"Rh": [1.94, 1.94, 1.94, 1.94, 1.94, 1.94]}, "next_atom_beyond_those_A": 3.3, "Voronoi_volume_A3": 7.3, "Bader_charge_e": -0.1}, "over_the_lowest_form_eV": {"r²SCAN": 0.0}}, {"form": "B", "H": {"neighbours_A": {"Rh": [1.74, 1.74, 1.74, 1.74]}, "next_atom_beyond_those_A": 3.16, "Voronoi_volume_A3": 8.3, "Bader_charge_e": -0.18}, "over_the_lowest_form_eV": {"r²SCAN": 0.24}}], "lowest_form_over_the_lowest_state_of_H_here_eV": {"r²SCAN": 0.0, "PBEsol": 0.0, "RPBE": 0.0}, "main_hops": [{"hop": 1, "between_forms": ["A", "B"], "atoms_that_move_A": [["H", 1.64]], "H_at_the_top": {"neighbours_A": {"Rh": [1.67, 1.67, 1.68]}, "next_atom_beyond_those_A": 2.21, "Voronoi_volume_A3": 8.2, "Bader_charge_e": -0.14}, "top_over_its_two_ends_eV": {"r²SCAN": [0.38, 0.14]}, "top_over_the_lowest_form_eV": {"r²SCAN": 0.38}}], "lowest_route_in_any_direction": {"hops_in_a_repeat": 2, "repeat_A": 2.69, "highest_hop": 1, "migration_barrier_eV": {"r²SCAN": 0.38, "PBEsol": 0.49, "RPBE": 0.37}}}], "at_the_interface": [{"defect": "H on a site", "searched": {"PET-MAD": {"starts": 28, "forms": 14}, "r²SCAN": {"forms": 2}}, "forms": [{"form": "A", "H": {"height_A": -1.5, "neighbours_A": {"Rh": [1.8, 1.83, 1.84]}, "next_atom_beyond_those_A": 2.83, "Voronoi_volume_A3": 11.8, "from_the_nearest_Rh_site_A": 1.15, "Bader_charge_e": -0.16}, "over_the_lowest_form_eV": {"r²SCAN": 0.0}}, {"form": "B", "H": {"height_A": -1.94, "neighbours_A": {"Rh": [1.9, 1.91, 1.95, 1.99, 2.34]}, "next_atom_beyond_those_A": 3.05, "Voronoi_volume_A3": 10.9, "from_the_nearest_Rh_site_A": 1.32, "Bader_charge_e": -0.1}, "over_the_lowest_form_eV": {"r²SCAN": 0.07}}], "lowest_form_over_the_lowest_state_of_H_here_eV": {"r²SCAN": 1.25, "PBEsol": 1.36, "RPBE": 1.2}}, {"defect": "H as an interstitial", "searched": {"PET-MAD": {"starts": 166, "forms": 49, "paths": 758}, "r²SCAN": {"forms": 12, "paths": 5, "further_tops_looked_at": 27}}, "forms": [{"form": "A", "H": {"height_A": -0.07, "neighbours_A": {"Rh": [1.92, 1.92, 1.92], "Ti": [2.12, 2.12, 2.12]}, "next_atom_beyond_those_A": 2.87, "Voronoi_volume_A3": 8.8, "Bader_charge_e": -0.38}, "over_the_lowest_form_eV": {"r²SCAN": 0.0}}, {"form": "B", "H": {"height_A": 0.09, "neighbours_A": {"Rh": [1.76, 1.96], "Ti": [2.0, 2.01, 2.02]}, "next_atom_beyond_those_A": 2.56, "Voronoi_volume_A3": 8.4, "Bader_charge_e": -0.44}, "over_the_lowest_form_eV": {"r²SCAN": 0.03}}, {"form": "C", "H": {"height_A": -2.18, "neighbours_A": {"Rh": [1.92, 1.94, 1.97, 1.97, 1.98, 2.0]}, "next_atom_beyond_those_A": 3.28, "Voronoi_volume_A3": 7.6, "Bader_charge_e": -0.12}, "over_the_lowest_form_eV": {"r²SCAN": 0.18}}, {"form": "D", "H": {"height_A": -2.35, "neighbours_A": {"Rh": [1.86, 1.87, 1.87, 2.07, 2.07, 2.07]}, "next_atom_beyond_those_A": 3.18, "Voronoi_volume_A3": 7.6, "Bader_charge_e": -0.11}, "over_the_lowest_form_eV": {"r²SCAN": 0.2}}, {"form": "E", "H": {"height_A": -2.28, "neighbours_A": {"Rh": [1.85, 1.88, 2.0, 2.0, 2.0, 2.07]}, "next_atom_beyond_those_A": 3.23, "Voronoi_volume_A3": 7.6, "Bader_charge_e": -0.11}, "over_the_lowest_form_eV": {"r²SCAN": 0.21}}, {"form": "F", "H": {"height_A": -2.7, "neighbours_A": {"Rh": [1.75, 1.75, 1.75, 1.82]}, "next_atom_beyond_those_A": 3.1, "Voronoi_volume_A3": 8.7, "Bader_charge_e": -0.18}, "over_the_lowest_form_eV": {"r²SCAN": 0.34}}, {"form": "G", "H": {"height_A": -1.66, "neighbours_A": {"Rh": [1.75, 1.76, 1.76, 1.81]}, "next_atom_beyond_those_A": 2.85, "Voronoi_volume_A3": 8.5, "Bader_charge_e": -0.18}, "over_the_lowest_form_eV": {"r²SCAN": 0.36}}, {"form": "H", "H": {"height_A": -2.68, "neighbours_A": {"Rh": [1.75, 1.75, 1.75, 1.79]}, "next_atom_beyond_those_A": 3.12, "Voronoi_volume_A3": 8.6, "Bader_charge_e": -0.18}, "over_the_lowest_form_eV": {"r²SCAN": 0.38}}], "lowest_form_over_the_lowest_state_of_H_here_eV": {"r²SCAN": 0.0, "PBEsol": 0.0, "RPBE": 0.0}, "main_hops": [{"hop": 1, "between_forms": ["E", "G"], "atoms_that_move_A": [["H", 1.55]], "H_at_the_top": {"height_A": -1.82, "neighbours_A": {"Rh": [1.71, 1.71, 1.74]}, "next_atom_beyond_those_A": 2.22, "Voronoi_volume_A3": 8.4, "Bader_charge_e": -0.14}, "top_over_its_two_ends_eV": {"r²SCAN": [0.24, 0.1]}, "top_over_the_lowest_form_eV": {"r²SCAN": 0.46}}, {"hop": 2, "between_forms": ["E", "F"], "atoms_that_move_A": [["H", 1.55]], "H_at_the_top": {"height_A": -2.5, "neighbours_A": {"Rh": [1.68, 1.7, 1.74]}, "next_atom_beyond_those_A": 2.26, "Voronoi_volume_A3": 8.5, "Bader_charge_e": -0.14}, "top_over_its_two_ends_eV": {"r²SCAN": [0.26, 0.14]}, "top_over_the_lowest_form_eV": {"r²SCAN": 0.48}}, {"hop": 3, "between_forms": ["F", "D"], "atoms_that_move_A": [["H", 1.6]], "H_at_the_top": {"height_A": -2.51, "neighbours_A": {"Rh": [1.68, 1.69, 1.74]}, "next_atom_beyond_those_A": 2.28, "Voronoi_volume_A3": 8.5, "Bader_charge_e": -0.14}, "top_over_its_two_ends_eV": {"r²SCAN": [0.15, 0.29]}, "top_over_the_lowest_form_eV": {"r²SCAN": 0.49}}, {"hop": 4, "between_forms": ["H", "C"], "atoms_that_move_A": [["H", 1.67]], "H_at_the_top": {"height_A": -2.52, "neighbours_A": {"Rh": [1.68, 1.68, 1.73]}, "next_atom_beyond_those_A": 2.25, "Voronoi_volume_A3": 8.4, "Bader_charge_e": -0.14}, "top_over_its_two_ends_eV": {"r²SCAN": [0.13, 0.33]}, "top_over_the_lowest_form_eV": {"r²SCAN": 0.51}}], "lowest_route_along_[-101]": {"hops_in_a_repeat": 10, "repeat_A": {"[-101]": 5.38, "[1-21]": 9.31}, "highest_hop": 4, "migration_barrier_eV": {"r²SCAN": 0.51, "PBEsol": 0.6, "RPBE": 0.47}}, "lowest_route_along_[1-21]": {"hops_in_a_repeat": 10, "repeat_A": {"[-101]": 5.38, "[1-21]": 9.31}, "highest_hop": 4, "migration_barrier_eV": {"r²SCAN": 0.51, "PBEsol": 0.6, "RPBE": 0.47}}}], "result": {"in the perfect crystal": {"carried_in_r²SCAN_by": "H as an interstitial", "activation_energy_eV": {"r²SCAN": 0.38, "PBEsol": 0.49, "RPBE": 0.37}}, "along [-101]": {"carried_in_r²SCAN_by": "H as an interstitial", "activation_energy_eV": {"r²SCAN": 0.51, "PBEsol": 0.6, "RPBE": 0.47}}, "along [1-21]": {"carried_in_r²SCAN_by": "H as an interstitial", "activation_energy_eV": {"r²SCAN": 0.51, "PBEsol": 0.6, "RPBE": 0.47}}, "segregation_energy_eV_negative_if_bound": {"r²SCAN": -0.32, "PBEsol": -0.32, "RPBE": -0.29}, "easiest_top_over_the_lowest_state_in_the_perfect_crystal_eV": {"r²SCAN": 0.19, "PBEsol": 0.29, "RPBE": 0.18}, "easiest_direction_less_the_perfect_crystal_eV": {"r²SCAN": 0.13, "PBEsol": 0.12, "RPBE": 0.09}, "agreement": "The methods agree on the sign. In r²SCAN, PBEsol and RPBE the activation energy is higher along the interface. They span 0.04 eV, or 31% of the largest.", "with_the_segregation_energy_counted": {"about": "That difference plus the segregation energy is the change in the activation energy of the flux of H, while it's dilute and in equilibrium with the perfect crystal. A strongly bound one soon fills its sites, and then gains less.", "easiest_direction_less_the_perfect_crystal_eV": {"r²SCAN": -0.19, "PBEsol": -0.2, "RPBE": -0.19}, "agreement": "The methods agree on the sign. In r²SCAN, PBEsol and RPBE that flux has a lower activation energy along the interface. They span 0.01 eV, or 5% of the largest."}, "log10_rates": {"about": "The common logarithm of (kT/h) exp(−E/kT), per second, with that activation energy as E. The prefactor is assumed, and entropies and correlation are left out, so it may be off by a few powers of ten.", "at_100_C": {"easiest direction": {"r²SCAN": 6.0, "PBEsol": 4.8, "RPBE": 6.5, "spread": 1.7}, "perfect crystal": {"r²SCAN": 7.8, "PBEsol": 6.3, "RPBE": 7.9, "spread": 1.6}}, "at_400_C": {"easiest direction": {"r²SCAN": 9.3, "PBEsol": 8.7, "RPBE": 9.6, "spread": 0.9}, "perfect crystal": {"r²SCAN": 10.3, "PBEsol": 9.5, "RPBE": 10.4, "spread": 0.9}}}}, "structures": {"of": "H as an interstitial, at the interface, relaxed in r²SCAN", "cell_A": [[10.7495, 0.0, 0.0], [-5.3747, 9.3093, 0.0], [5.3747, -3.1031, 22.6404]], "interface_at_z_A": 11.32, "symbols": "Rh Rh Rh Rh Rh Rh Rh Rh Rh Rh Rh Rh Rh Rh Rh Rh N N N N N N N N N N N N N Ti Ti Ti Ti Ti Ti Ti Ti Ti Ti Ti Ti Ti Rh Rh Rh Rh Rh Rh Rh Rh Rh Rh Rh Rh Rh Rh Rh Rh Rh Rh Rh Rh Rh Rh Rh Rh Rh Rh Rh Rh Rh Rh Rh Rh Rh Rh Rh Rh Rh Rh Rh Rh Rh Rh Rh Rh Rh Rh Rh Rh Rh Rh Rh Rh Rh Rh Rh Rh Rh Rh Rh Rh Rh Rh Rh Rh Rh Rh Rh Rh Rh Rh Rh Rh Rh Rh Rh Rh Rh Rh Rh Rh Ti Ti Ti Ti Ti Ti Ti Ti Ti Ti Ti Ti Ti N N N N N N N N N N N N N Ti Ti Ti Ti Ti Ti Ti Ti Ti Ti Ti Ti Ti N N N N N N N N N N N N N Ti Ti Ti Ti Ti Ti Ti Ti Ti Ti Ti Ti Ti H", "lowest_form_A": [[-0.01, 6.21, 21.76], [3.95, -0.75, 21.79], [2.63, 1.65, 21.8], [1.39, 3.95, 21.79], [2.73, 6.26, 21.79], [6.63, -0.76, 21.79], [5.28, 1.58, 21.92], [4.09, 3.95, 21.92], [5.47, 6.21, 21.8], [9.43, -0.79, 21.76], [8.0, 1.46, 21.8], [6.73, 3.8, 21.92], [8.09, 6.13, 21.79], [12.08, -0.73, 21.76], [10.71, 1.54, 21.76], [9.42, 3.81, 21.79], [9.93, 3.37, 18.46], [12.0, 1.18, 18.49], [2.04, 4.05, 18.47], [14.06, -0.97, 18.46], [4.16, 1.89, 18.52], [4.92, 4.77, 18.52], [-0.01, 6.21, 18.44], [6.21, -0.24, 18.47], [7.03, 2.67, 18.52], [7.85, 5.52, 18.47], [8.24, -2.38, 18.46], [9.1, 0.5, 18.49], [11.13, -1.67, 18.49], [8.7, 2.19, 19.66], [10.74, 0.0, 19.64], [11.54, 2.84, 19.67], [12.8, -2.11, 19.67], [2.91, 0.68, 19.66], [3.64, 3.53, 19.66], [9.51, 5.06, 19.66], [4.99, -1.45, 19.66], [5.87, 1.4, 19.66], [6.59, 4.39, 19.66], [1.61, 5.72, 19.66], [7.88, -0.72, 19.67], [4.5, 6.45, 19.66], [-4.04, 8.56, 1.42], [-0.03, 1.54, 1.42], [-1.39, 3.88, 1.44], [-2.69, 6.26, 1.44], [-1.33, 8.58, 1.44], [2.66, 1.56, 1.41], [1.3, 3.86, 1.44], [-0.01, 6.21, 1.48], [1.38, 8.52, 1.44], [5.39, 1.56, 1.4], [4.01, 3.87, 1.4], [2.7, 6.18, 1.44], [4.05, 8.52, 1.42], [8.06, 1.54, 1.41], [6.7, 3.9, 1.4], [5.38, 6.22, 1.41], [-2.69, 7.78, 3.62], [1.33, 0.79, 3.61], [-0.02, 3.1, 3.62], [-1.36, 5.44, 3.62], [0.0, 7.77, 3.62], [4.03, 0.79, 3.61], [2.68, 3.1, 3.61], [1.34, 5.42, 3.62], [2.7, 7.75, 3.62], [6.72, 0.78, 3.61], [5.37, 3.11, 3.6], [4.04, 5.42, 3.61], [5.38, 7.76, 3.61], [9.4, 0.77, 3.61], [8.04, 3.1, 3.61], [6.71, 5.44, 3.61], [-1.36, 7.0, 5.78], [2.68, 0.01, 5.8], [1.33, 2.31, 5.8], [-0.02, 4.65, 5.78], [1.35, 6.98, 5.79], [5.38, 0.01, 5.8], [4.03, 2.32, 5.8], [2.68, 4.64, 5.8], [4.03, 6.98, 5.8], [8.07, 0.01, 5.8], [6.72, 2.34, 5.8], [5.36, 4.66, 5.8], [6.7, 7.0, 5.8], [10.74, 0.0, 5.81], [9.4, 2.33, 5.8], [8.04, 4.67, 5.79], [-0.01, 6.21, 7.92], [4.06, -0.75, 7.97], [2.7, 1.55, 8.0], [1.32, 3.84, 7.96], [2.68, 6.16, 7.97], [6.76, -0.77, 7.96], [5.39, 1.57, 7.99], [4.02, 3.86, 7.99], [5.35, 6.2, 8.0], [9.41, -0.79, 8.01], [8.05, 1.57, 8.0], [6.69, 3.9, 7.99], [8.03, 6.24, 7.96], [12.1, -0.76, 8.01], [10.72, 1.56, 8.01], [9.36, 3.9, 7.97], [1.29, 5.37, 10.11], [0.08, 7.76, 10.11], [4.11, 0.77, 10.27], [2.63, 3.05, 10.27], [3.98, 5.37, 10.27], [2.74, 7.67, 10.26], [6.78, 0.76, 10.27], [5.37, 3.11, 10.3], [6.69, 5.51, 10.27], [5.4, 7.78, 10.3], [9.4, 0.74, 10.3], [8.02, 3.18, 10.27], [-1.38, 5.51, 10.12], [-2.65, 7.86, 10.25], [1.3, 0.8, 10.3], [-0.11, 3.1, 10.25], [7.4, 7.13, 12.4], [9.52, 4.93, 12.42], [4.87, -1.4, 12.42], [0.86, 2.86, 12.4], [1.72, 5.79, 12.42], [7.83, -0.67, 12.4], [2.85, 0.73, 12.39], [3.75, 3.6, 12.4], [4.57, 6.47, 12.39], [10.74, 0.0, 12.41], [5.75, 1.46, 12.4], [6.6, 4.26, 12.4], [8.68, 2.12, 12.39], [-1.68, 6.65, 13.55], [0.45, 4.55, 13.55], [1.21, 7.44, 13.55], [2.5, 2.39, 13.59], [3.32, 5.27, 13.59], [9.49, -1.17, 13.57], [4.52, 0.26, 13.59], [5.37, 3.11, 13.62], [6.18, 5.95, 13.59], [12.39, -0.5, 13.57], [7.42, 0.98, 13.59], [8.26, 3.8, 13.59], [10.35, 1.68, 13.57], [7.84, 5.48, 14.78], [9.93, 3.34, 14.78], [-0.01, 6.21, 14.76], [11.99, 1.19, 14.79], [2.07, 4.06, 14.77], [2.88, 6.94, 14.78], [3.29, -0.96, 14.78], [4.13, 1.91, 14.79], [4.94, 4.78, 14.79], [11.14, -1.67, 14.79], [6.19, -0.22, 14.77], [7.02, 2.64, 14.79], [9.09, 0.5, 14.79], [9.5, 5.02, 16.02], [11.58, 2.87, 16.02], [1.65, 5.74, 16.02], [2.89, 0.71, 16.04], [3.71, 3.58, 16.05], [4.53, 6.45, 16.03], [4.95, -1.43, 16.02], [5.78, 1.44, 16.05], [6.6, 4.3, 16.05], [12.8, -2.15, 16.02], [7.84, -0.7, 16.02], [8.68, 2.16, 16.04], [10.74, 0.0, 16.03], [8.26, 3.83, 17.29], [10.34, 1.68, 17.27], [0.42, 4.54, 17.27], [12.39, -0.49, 17.27], [2.48, 2.38, 17.29], [3.29, 5.25, 17.29], [9.09, 6.68, 17.27], [4.55, 0.24, 17.29], [5.37, 3.11, 17.32], [6.18, 5.98, 17.28], [6.6, -1.9, 17.28], [7.45, 0.97, 17.29], [9.49, -1.18, 17.27], [5.37, -3.1, 11.25]], "top_of_the_easiest_route_A": [[-0.01, 6.21, 21.76], [3.95, -0.75, 21.79], [2.63, 1.65, 21.8], [1.39, 3.95, 21.79], [2.73, 6.26, 21.79], [6.63, -0.76, 21.79], [5.28, 1.58, 21.92], [4.09, 3.95, 21.92], [5.47, 6.21, 21.8], [9.43, -0.79, 21.76], [8.0, 1.46, 21.8], [6.73, 3.8, 21.92], [8.09, 6.13, 21.79], [12.08, -0.73, 21.76], [10.71, 1.54, 21.76], [9.42, 3.81, 21.79], [9.93, 3.37, 18.46], [12.0, 1.18, 18.49], [2.04, 4.05, 18.47], [14.06, -0.97, 18.46], [4.16, 1.89, 18.52], [4.92, 4.77, 18.52], [-0.01, 6.21, 18.44], [6.21, -0.24, 18.47], [7.03, 2.67, 18.52], [7.85, 5.52, 18.47], [8.24, -2.38, 18.46], [9.1, 0.5, 18.49], [11.13, -1.67, 18.49], [8.7, 2.19, 19.66], [10.74, 0.0, 19.64], [11.54, 2.84, 19.67], [12.8, -2.11, 19.67], [2.91, 0.68, 19.66], [3.64, 3.53, 19.66], [9.51, 5.06, 19.66], [4.99, -1.45, 19.66], [5.87, 1.4, 19.66], [6.59, 4.39, 19.66], [1.61, 5.72, 19.66], [7.88, -0.72, 19.67], [4.5, 6.45, 19.66], [-4.03, 8.56, 1.42], [-0.03, 1.54, 1.42], [-1.39, 3.88, 1.44], [-2.69, 6.26, 1.44], [-1.33, 8.57, 1.44], [2.66, 1.56, 1.41], [1.3, 3.86, 1.44], [-0.0, 6.21, 1.47], [1.38, 8.51, 1.43], [5.39, 1.56, 1.4], [4.02, 3.87, 1.4], [2.71, 6.18, 1.44], [4.05, 8.52, 1.42], [8.06, 1.54, 1.41], [6.71, 3.9, 1.4], [5.38, 6.22, 1.41], [-2.69, 7.78, 3.61], [1.34, 0.79, 3.61], [-0.02, 3.1, 3.61], [-1.35, 5.44, 3.61], [0.01, 7.76, 3.61], [4.03, 0.79, 3.61], [2.68, 3.1, 3.61], [1.35, 5.42, 3.62], [2.7, 7.75, 3.61], [6.72, 0.78, 3.6], [5.37, 3.11, 3.6], [4.04, 5.42, 3.61], [5.38, 7.76, 3.61], [9.4, 0.77, 3.61], [8.05, 3.1, 3.6], [6.72, 5.44, 3.6], [-1.35, 7.0, 5.78], [2.69, 0.0, 5.8], [1.34, 2.32, 5.8], [-0.0, 4.65, 5.79], [1.36, 6.98, 5.79], [5.39, -0.01, 5.77], [4.03, 2.32, 5.79], [2.69, 4.64, 5.79], [4.03, 6.98, 5.8], [8.07, 0.01, 5.8], [6.72, 2.34, 5.78], [5.36, 4.66, 5.79], [6.71, 7.0, 5.8], [10.75, 0.0, 5.81], [9.4, 2.33, 5.8], [8.06, 4.67, 5.77], [0.0, 6.21, 7.93], [4.06, -0.76, 7.97], [2.7, 1.55, 8.01], [1.33, 3.84, 7.97], [2.69, 6.16, 7.98], [6.76, -0.78, 7.97], [5.37, 1.48, 7.94], [4.02, 3.86, 7.99], [5.36, 6.21, 8.01], [9.41, -0.78, 8.01], [8.06, 1.57, 8.0], [6.75, 3.97, 7.94], [8.04, 6.26, 7.97], [12.1, -0.75, 8.01], [10.72, 1.56, 8.01], [9.38, 3.91, 7.97], [1.27, 5.38, 10.14], [0.08, 7.74, 10.14], [4.1, 0.76, 10.27], [2.63, 3.06, 10.28], [3.97, 5.38, 10.27], [2.73, 7.68, 10.25], [6.78, 0.76, 10.29], [5.35, 3.12, 10.44], [6.7, 5.51, 10.28], [5.4, 7.79, 10.3], [9.4, 0.75, 10.3], [8.03, 3.19, 10.27], [-1.37, 5.52, 10.14], [-2.65, 7.85, 10.25], [1.3, 0.8, 10.3], [-0.11, 3.11, 10.26], [7.41, 7.13, 12.4], [9.51, 4.93, 12.39], [4.86, -1.39, 12.39], [0.86, 2.87, 12.4], [1.72, 5.79, 12.4], [7.82, -0.67, 12.4], [2.85, 0.73, 12.39], [3.74, 3.61, 12.44], [4.57, 6.48, 12.39], [10.74, 0.0, 12.41], [5.74, 1.46, 12.43], [6.6, 4.26, 12.43], [8.68, 2.12, 12.39], [-1.67, 6.65, 13.54], [0.44, 4.55, 13.54], [1.2, 7.43, 13.54], [2.49, 2.39, 13.6], [3.31, 5.28, 13.59], [9.48, -1.17, 13.57], [4.52, 0.25, 13.59], [5.36, 3.11, 13.64], [6.18, 5.95, 13.6], [12.38, -0.5, 13.57], [7.42, 0.98, 13.6], [8.26, 3.8, 13.59], [10.35, 1.68, 13.57], [7.84, 5.49, 14.78], [9.93, 3.34, 14.78], [-0.01, 6.21, 14.74], [11.99, 1.19, 14.79], [2.06, 4.07, 14.78], [2.88, 6.94, 14.78], [3.29, -0.96, 14.78], [4.13, 1.91, 14.8], [4.94, 4.78, 14.8], [11.14, -1.67, 14.79], [6.18, -0.23, 14.78], [7.02, 2.64, 14.8], [9.09, 0.5, 14.79], [9.5, 5.02, 16.02], [11.58, 2.87, 16.03], [1.64, 5.74, 16.02], [2.89, 0.71, 16.04], [3.71, 3.58, 16.05], [4.53, 6.45, 16.04], [4.95, -1.43, 16.02], [5.78, 1.44, 16.05], [6.6, 4.3, 16.05], [12.8, -2.15, 16.03], [7.84, -0.7, 16.03], [8.68, 2.16, 16.04], [10.74, 0.0, 16.03], [8.26, 3.84, 17.29], [10.34, 1.68, 17.27], [0.41, 4.54, 17.27], [12.39, -0.49, 17.27], [2.48, 2.38, 17.29], [3.29, 5.26, 17.29], [9.09, 6.68, 17.27], [4.55, 0.24, 17.29], [5.37, 3.11, 17.32], [6.18, 5.98, 17.29], [6.6, -1.9, 17.27], [7.44, 0.97, 17.29], [9.49, -1.18, 17.27], [5.85, 2.84, 8.8]]}, "run_times": ["search for forms and paths on the learned potential PET-MAD, 17 runs (108 to 188 atoms): 3 to 620 s each on 8 vCPUs (AMD EPYC, Intel Xeon).", "search for forms and paths on the learned potential PET-MAD (188 atoms): 9,001 s on 16 vCPUs (AMD EPYC).", "r²SCAN relaxations of forms, paths and saddles in the DFT code, 33 runs (187 to 188 atoms): 122 to 2,087 s each on 16 vCPUs (AMD EPYC, Intel Xeon).", "r²SCAN single point, with a search for lower electronic states, in the DFT code, 15 runs (108 to 188 atoms): 38 to 161 s each on one H100.", "PBEsol stresses of the perfect crystal, for its lattice, in the DFT code (1 atoms): 6 s on 16 vCPUs (AMD EPYC).", "PBEsol single point, with a search for lower electronic states, in the DFT code, 8 runs (108 to 188 atoms): 21 to 70 s each on one H100.", "RPBE stresses of the perfect crystal, for its lattice, in the DFT code (1 atoms): 5 s on 16 vCPUs (AMD EPYC).", "RPBE single point, with a search for lower electronic states, in the DFT code, 9 runs (108 to 188 atoms): 22 to 83 s each on one H100.", "r²SCAN single point, with a search for lower electronic states, in the DFT code (187 atoms): 116 s on one H200.", "PBEsol single point, with a search for lower electronic states, in the DFT code, 2 runs (108 to 187 atoms): 21 to 75 s each on one H200.", "r²SCAN relaxations of forms, paths and saddles in the DFT code, 4 runs (108 to 109 atoms): 392 to 655 s each on 8 vCPUs (Intel Xeon).", "r²SCAN single point, with a search for lower electronic states, in the DFT code, 4 runs (108 to 109 atoms): 302 to 1,142 s each on 16 vCPUs (AMD EPYC 9R45, Intel Xeon).", "RPBE single point, with a search for lower electronic states, in the DFT code (108 atoms): 22 s on one H200."]}